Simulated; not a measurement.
{"series": "Thermal ALD on hexagonal MoSi₂(10-11) from MoF5", "what_changes": "the co-reactant", "about": "These values are gathered from the members' own records, and the series may have further members that aren't given here. A pair of members is compared in the methods that have both. The methods disagree on it if two put it in opposite orders, each by more than any stated margin, and it's otherwise too close to tell if one is within that margin. Signs are counted likewise. A percentage is null where the mean size is within the margin. Agreement between methods doesn't show that they're right.", "quantities": [{"quantity": "the lowest temperature at which the film grows, limited or not, in K", "methods_and_checks": ["Our own mean-field simulations of thermal ALD on one face of the film, every 25 °C from 50 to 650 °C, with rate constants from plane-wave DFT: rev-vdW-DF2's structures and vibrations, and each functional's single points. The model has only the film's own surface and buries free carbon only where a quantity says so, so it can miss the decomposition that ends a real window. It assumes that by-products never return, so that an uphill cycle can run, that a dose of Si or B limits itself, and that just one layer of a compound film can react in a cycle, and mixes freely. It also assumes that H and a co-reactant's own species don't crowd the precursor's, though in DFT's layers they do. Many windows rest on that, so a note gives rev-vdW-DF2's value with shared crowding where it differs. Each cycle has its own list of steps, whose choice can change a carbon-bearing precursor's growth hundreds of times, and decide whether there is any. A full layer can jam, since a step's products need their whole size in it, which can give a false lack of growth. Growth can be very sensitive to those sizes: making one residue 7% smaller cut one cycle's a hundredfold, and giving fragments that differ only in H their own sizes, in place of one, moved some onsets by over 200 K, in several functionals alike. Growth counts as the film's where it's near its composition, the precursor doesn't go on depositing with its residues, and no one foreign solid stays favoured, with over one atom a nm² of its foreign elements on the face, through all the doses (in unlimited growth, the precursor's) of the last cycle, or of most of the last ones where they swing. One usually is after some dose, so a real film may be impure. Growth doesn't count as self-limited where a longer dose of the precursor, or of a co-reactant with Al or Zn, was found to raise the deposit steeply, to several layers. All four functionals put every checked deposition from a halide, a carbonyl or RuO4 too far uphill, by about half of its enthalpy's mean size, so a lack of growth, or etching, may be false even where they agree. This model missed our pass mark against published processes (70% of each outcome right, and temperatures within 50 K, better than guessing their median and 75% in order). So did an earlier version, whose cases guided its changes. It ran at its own doses, on flat faces, and is fitted to no case, but wasn't built blind to any. Growth counted, self-limited or not, at any temperature that the paper tried, unless one foreign solid stayed favoured. The figures are rev-vdW-DF2's. Its new cases are too few for a pass. Of 6 processes that grew the metal, it grew it in 3, but all of those are just old cases with one more dose. In 6 that grew an oxide or a nitride, it grew no metal, but nothing else either. For 7 precursors, its temperatures of decomposition were a mean 219 K from the published ones (42% of the absolute temperature; +162 K with its sign), or 120 K (23%; +40 K) if their carbon can become graphite, against 85 K for guessing their median. Many of the published ones are only upper bounds, and one is disputed. On the old cases, which are no test of the changes, it grew the metal in 19 of the 24 that did (RPBE in 4, and rev-vdW-DF2 in 2 if every adsorbate crowds every other), and wrongly in 3 of the 11 that didn't. It was off by 78 K (16%; +58 K) in 18 lowest reported temperatures of growth, against 47 K for guessing, and by 267 K (50%; +255 K) in 8 of decomposition, or 126 K (24%; +37 K) with graphite, against 86 K. Temperatures outside 50 to 650 °C count as those ends, and without graphite 9 of the 15 precursors didn't decompose below 650 °C. Most of the processes that grew the metal burn the ligands of Ru, Rh or Ir, and none confirms the model's growth from a chloride, or of a silicide or an aluminide. The model also missed our pass mark on published processes for Co, Cu, Ni, Pt, W and four nitrides, with no silicide or aluminide among them. They were listed beforehand, but the model was then changed after runs on closely related cycles, and a few weren't calculated. In rev-vdW-DF2 it grew the metal in 13 of 15 that did (7 if every adsorbate crowds every other, and 4 in RPBE), though two of those were only a Cu precursor's own decomposition. The count stayed at 13 until more of nitrogen's steps were added, which made it 14, but that came after these results had been seen, so the gain is no test. It grew the metal in just 2 of 12 more that had been set aside as poorer tests. It grew a conducting nitride in 2 of 10 that did, and only from 450 °C. Of 28 that gave an oxide, another nitride or nothing, it wrongly grew the conductor in 11 (4 with that crowding), and nothing in 14. With O₂ or O₃ as the only co-reactant, all 12 processes of Co, Cu, Ni and W really gave oxides, but it gave the metal in 7. It was off by a mean 122 K (23% of the absolute temperature; +89 K with its sign) in 11 lowest reported temperatures of growth, most of all on the nitrides, against 79 K for guessing their median. In 11 temperatures of decomposition, many only bounds and none on Cu or Ni, it was off by 264 K (51%; +264 K), or 135 K (26%; +84 K) with graphite, against 66 K. Those figures count as 650 °C the 2 that didn't grow below that, and the 7 that didn't decompose (1 with graphite)."], "members": [{"member": "Si2Cl6 and then H2", "note": "None up to 923 K in rev-vdW-DF2, r²SCAN+rVV10, optB88-vdW and RPBE. That rate is an upper bound, and the pressure can be several powers of ten off, so any etching, onset or end of growth there is unsure. Near or below the simulated amounts of F*, DFT's layers rebuild the face or react, so their saturation is unsure, and a real face may go on reacting."}, {"member": "Si2H6", "note": "None up to 923 K in RPBE. With shared crowding, 623 K. That rate is an upper bound, and the pressure can be several powers of ten off, so any etching, onset or end of growth there is unsure. Near or below the simulated amounts of F*, DFT's layers rebuild the face or react, so their saturation is unsure, and a real face may go on reacting.", "r²SCAN+rVV10": 448.0}, {"member": "Si3H8", "note": "None up to 923 K in RPBE. With shared crowding, 623 K. That rate is an upper bound, and the pressure can be several powers of ten off, so any etching, onset or end of growth there is unsure. Near or below the simulated amounts of F*, DFT's layers rebuild the face or react, so their saturation is unsure, and a real face may go on reacting."}, {"member": "SiCl4 and then H2", "note": "None up to 923 K in rev-vdW-DF2, r²SCAN+rVV10, optB88-vdW and RPBE. That rate is an upper bound, and the pressure can be several powers of ten off, so any etching, onset or end of growth there is unsure. Near or below the simulated amounts of F*, DFT's layers rebuild the face or react, so their saturation is unsure, and a real face may go on reacting."}, {"member": "SiH2I2", "note": "None up to 923 K in RPBE. With shared crowding, 723 K. That rate is an upper bound, and the pressure can be several powers of ten off, so any etching, onset or end of growth there is unsure. In rev-vdW-DF2 at 300 to 400 °C a dose converts or removes nearly all of the main solid in the one layer within reach, so with a deeper reach it might go on. Near or below the simulated amounts of F* and I*, DFT's layers rebuild the face or react, so their saturation is unsure, and a real face may go on reacting.", "rev-vdW-DF2": 623.0, "r²SCAN+rVV10": 723.0, "optB88-vdW": 623.0}, {"member": "SiH3CH3", "note": "None up to 923 K in RPBE. With shared crowding, 623 K. The model keeps such atoms on top, for another dose to remove, so a real film may be less pure, or that solid. That rate is an upper bound, and the pressure can be several powers of ten off, so any etching, onset or end of growth there is unsure. Such swings need the model's uniform layer, and may not be real. In rev-vdW-DF2 at 200 to 400 °C a dose converts or removes nearly all of the main solid in the one layer within reach, so with a deeper reach it might go on. Near or below the simulated amounts of F*, DFT's layers rebuild the face or react, so their saturation is unsure, and a real face may go on reacting."}, {"member": "SiH3Cl", "note": "With shared crowding, 623 K. That rate is an upper bound, and the pressure can be several powers of ten off, so any etching, onset or end of growth there is unsure. In rev-vdW-DF2 at 250 to 400 °C a dose converts or removes nearly all of the main solid in the one layer within reach, so with a deeper reach it might go on. Near or below the simulated amounts of Cl* and F*, DFT's layers rebuild the face or react, so their saturation is unsure, and a real face may go on reacting.", "r²SCAN+rVV10": 623.0, "RPBE": 898.0}, {"member": "SiH3N(CH3)2", "note": "None up to 923 K in optB88-vdW and RPBE. The cycles already deposit from 898 K in optB88-vdW (solid C), and only the favouring of that solid keeps this from counting. How much of it would form wasn't calculated. That rate is an upper bound, and the pressure can be several powers of ten off, so any etching, onset or end of growth there is unsure. Near or below the simulated amounts of F* and N*, DFT's layers rebuild the face or react, so their saturation is unsure, and a real face may go on reacting."}, {"member": "SiH4", "note": "With shared crowding, 623 K. That rate is an upper bound, and the pressure can be several powers of ten off, so any etching, onset or end of growth there is unsure. Near or below the simulated amounts of F*, DFT's layers rebuild the face or react, so their saturation is unsure, and a real face may go on reacting.", "optB88-vdW": 448.0, "RPBE": 673.0}, {"member": "SiH4 and then H2", "note": "With shared crowding, 623 K. That rate is an upper bound, and the pressure can be several powers of ten off, so any etching, onset or end of growth there is unsure. Near or below the simulated amounts of F*, DFT's layers rebuild the face or react, so their saturation is unsure, and a real face may go on reacting.", "optB88-vdW": 448.0, "RPBE": 673.0}, {"member": "SiHCl3 and then H2", "note": "None up to 923 K in rev-vdW-DF2, r²SCAN+rVV10, optB88-vdW and RPBE. That rate is an upper bound, and the pressure can be several powers of ten off, so any etching, onset or end of growth there is unsure. At 300 °C in r²SCAN+rVV10 the cycles don't settle, but swing, and their mean is given. Such swings need the model's uniform layer, and may not be real. Near or below the simulated amounts of Cl* and F*, DFT's layers rebuild the face or react, so their saturation is unsure, and a real face may go on reacting."}]}, {"quantity": "the width of the film's window of self-limited growth up to 400 °C, in K (25 for each temperature in it)", "methods_and_checks": ["Our own mean-field simulations of thermal ALD on one face of the film, every 25 °C from 50 to 650 °C, with rate constants from plane-wave DFT: rev-vdW-DF2's structures and vibrations, and each functional's single points. The model has only the film's own surface and buries free carbon only where a quantity says so, so it can miss the decomposition that ends a real window. It assumes that by-products never return, so that an uphill cycle can run, that a dose of Si or B limits itself, and that just one layer of a compound film can react in a cycle, and mixes freely. It also assumes that H and a co-reactant's own species don't crowd the precursor's, though in DFT's layers they do. Many windows rest on that, so a note gives rev-vdW-DF2's value with shared crowding where it differs. Each cycle has its own list of steps, whose choice can change a carbon-bearing precursor's growth hundreds of times, and decide whether there is any. A full layer can jam, since a step's products need their whole size in it, which can give a false lack of growth. Growth can be very sensitive to those sizes: making one residue 7% smaller cut one cycle's a hundredfold, and giving fragments that differ only in H their own sizes, in place of one, moved some onsets by over 200 K, in several functionals alike. Growth counts as the film's where it's near its composition, the precursor doesn't go on depositing with its residues, and no one foreign solid stays favoured, with over one atom a nm² of its foreign elements on the face, through all the doses (in unlimited growth, the precursor's) of the last cycle, or of most of the last ones where they swing. One usually is after some dose, so a real film may be impure. Growth doesn't count as self-limited where a longer dose of the precursor, or of a co-reactant with Al or Zn, was found to raise the deposit steeply, to several layers. All four functionals put every checked deposition from a halide, a carbonyl or RuO4 too far uphill, by about half of its enthalpy's mean size, so a lack of growth, or etching, may be false even where they agree. This model missed our pass mark against published processes (70% of each outcome right, and temperatures within 50 K, better than guessing their median and 75% in order). So did an earlier version, whose cases guided its changes. It ran at its own doses, on flat faces, and is fitted to no case, but wasn't built blind to any. Growth counted, self-limited or not, at any temperature that the paper tried, unless one foreign solid stayed favoured. The figures are rev-vdW-DF2's. Its new cases are too few for a pass. Of 6 processes that grew the metal, it grew it in 3, but all of those are just old cases with one more dose. In 6 that grew an oxide or a nitride, it grew no metal, but nothing else either. For 7 precursors, its temperatures of decomposition were a mean 219 K from the published ones (42% of the absolute temperature; +162 K with its sign), or 120 K (23%; +40 K) if their carbon can become graphite, against 85 K for guessing their median. Many of the published ones are only upper bounds, and one is disputed. On the old cases, which are no test of the changes, it grew the metal in 19 of the 24 that did (RPBE in 4, and rev-vdW-DF2 in 2 if every adsorbate crowds every other), and wrongly in 3 of the 11 that didn't. It was off by 78 K (16%; +58 K) in 18 lowest reported temperatures of growth, against 47 K for guessing, and by 267 K (50%; +255 K) in 8 of decomposition, or 126 K (24%; +37 K) with graphite, against 86 K. Temperatures outside 50 to 650 °C count as those ends, and without graphite 9 of the 15 precursors didn't decompose below 650 °C. Most of the processes that grew the metal burn the ligands of Ru, Rh or Ir, and none confirms the model's growth from a chloride, or of a silicide or an aluminide. The model also missed our pass mark on published processes for Co, Cu, Ni, Pt, W and four nitrides, with no silicide or aluminide among them. They were listed beforehand, but the model was then changed after runs on closely related cycles, and a few weren't calculated. In rev-vdW-DF2 it grew the metal in 13 of 15 that did (7 if every adsorbate crowds every other, and 4 in RPBE), though two of those were only a Cu precursor's own decomposition. The count stayed at 13 until more of nitrogen's steps were added, which made it 14, but that came after these results had been seen, so the gain is no test. It grew the metal in just 2 of 12 more that had been set aside as poorer tests. It grew a conducting nitride in 2 of 10 that did, and only from 450 °C. Of 28 that gave an oxide, another nitride or nothing, it wrongly grew the conductor in 11 (4 with that crowding), and nothing in 14. With O₂ or O₃ as the only co-reactant, all 12 processes of Co, Cu, Ni and W really gave oxides, but it gave the metal in 7. It was off by a mean 122 K (23% of the absolute temperature; +89 K with its sign) in 11 lowest reported temperatures of growth, most of all on the nitrides, against 79 K for guessing their median. In 11 temperatures of decomposition, many only bounds and none on Cu or Ni, it was off by 264 K (51%; +264 K), or 135 K (26%; +84 K) with graphite, against 66 K. Those figures count as 650 °C the 2 that didn't grow below that, and the 7 that didn't decompose (1 with graphite)."], "members": [{"member": "Si2Cl6 and then H2", "note": "That rate is an upper bound, and the pressure can be several powers of ten off, so any etching, onset or end of growth there is unsure. Near or below the simulated amounts of F*, DFT's layers rebuild the face or react, so their saturation is unsure, and a real face may go on reacting.", "rev-vdW-DF2": 0.0, "r²SCAN+rVV10": 0.0, "optB88-vdW": 0.0, "RPBE": 0.0}, {"member": "Si2H6", "note": "With shared crowding, 75 K. That rate is an upper bound, and the pressure can be several powers of ten off, so any etching, onset or end of growth there is unsure. Near or below the simulated amounts of F*, DFT's layers rebuild the face or react, so their saturation is unsure, and a real face may go on reacting.", "r²SCAN+rVV10": 250.0, "RPBE": 0.0}, {"member": "Si3H8", "note": "With shared crowding, 75 K. That rate is an upper bound, and the pressure can be several powers of ten off, so any etching, onset or end of growth there is unsure. Near or below the simulated amounts of F*, DFT's layers rebuild the face or react, so their saturation is unsure, and a real face may go on reacting.", "r²SCAN+rVV10": 275.0, "RPBE": 0.0}, {"member": "SiCl4 and then H2", "note": "That rate is an upper bound, and the pressure can be several powers of ten off, so any etching, onset or end of growth there is unsure. Near or below the simulated amounts of F*, DFT's layers rebuild the face or react, so their saturation is unsure, and a real face may go on reacting.", "rev-vdW-DF2": 0.0, "r²SCAN+rVV10": 0.0, "optB88-vdW": 0.0, "RPBE": 0.0}, {"member": "SiH2I2", "note": "With shared crowding, 0 K. That rate is an upper bound, and the pressure can be several powers of ten off, so any etching, onset or end of growth there is unsure. In rev-vdW-DF2 at 300 to 400 °C a dose converts or removes nearly all of the main solid in the one layer within reach, so with a deeper reach it might go on. Near or below the simulated amounts of F* and I*, DFT's layers rebuild the face or react, so their saturation is unsure, and a real face may go on reacting.", "rev-vdW-DF2": 75.0, "r²SCAN+rVV10": 0.0, "optB88-vdW": 75.0, "RPBE": 0.0}, {"member": "SiH3CH3", "note": "With shared crowding, 75 K. The model keeps such atoms on top, for another dose to remove, so a real film may be less pure, or that solid. That rate is an upper bound, and the pressure can be several powers of ten off, so any etching, onset or end of growth there is unsure. Such swings need the model's uniform layer, and may not be real. In rev-vdW-DF2 at 200 to 400 °C a dose converts or removes nearly all of the main solid in the one layer within reach, so with a deeper reach it might go on. Near or below the simulated amounts of F*, DFT's layers rebuild the face or react, so their saturation is unsure, and a real face may go on reacting.", "RPBE": 0.0}, {"member": "SiH3Cl", "note": "With shared crowding, 75 K. That rate is an upper bound, and the pressure can be several powers of ten off, so any etching, onset or end of growth there is unsure. In rev-vdW-DF2 at 250 to 400 °C a dose converts or removes nearly all of the main solid in the one layer within reach, so with a deeper reach it might go on. Near or below the simulated amounts of Cl* and F*, DFT's layers rebuild the face or react, so their saturation is unsure, and a real face may go on reacting.", "r²SCAN+rVV10": 75.0, "RPBE": 0.0}, {"member": "SiH3N(CH3)2", "note": "With shared crowding, 0 K. That rate is an upper bound, and the pressure can be several powers of ten off, so any etching, onset or end of growth there is unsure. Near or below the simulated amounts of F* and N*, DFT's layers rebuild the face or react, so their saturation is unsure, and a real face may go on reacting.", "optB88-vdW": 0.0, "RPBE": 0.0}, {"member": "SiH4", "note": "With shared crowding, 75 K. That rate is an upper bound, and the pressure can be several powers of ten off, so any etching, onset or end of growth there is unsure. Near or below the simulated amounts of F*, DFT's layers rebuild the face or react, so their saturation is unsure, and a real face may go on reacting.", "rev-vdW-DF2": 275.0, "optB88-vdW": 250.0, "RPBE": 25.0}, {"member": "SiH4 and then H2", "note": "With shared crowding, 75 K. That rate is an upper bound, and the pressure can be several powers of ten off, so any etching, onset or end of growth there is unsure. Near or below the simulated amounts of F*, DFT's layers rebuild the face or react, so their saturation is unsure, and a real face may go on reacting.", "rev-vdW-DF2": 275.0, "optB88-vdW": 250.0, "RPBE": 25.0}, {"member": "SiHCl3 and then H2", "note": "That rate is an upper bound, and the pressure can be several powers of ten off, so any etching, onset or end of growth there is unsure. At 300 °C in r²SCAN+rVV10 the cycles don't settle, but swing, and their mean is given. Such swings need the model's uniform layer, and may not be real. Near or below the simulated amounts of Cl* and F*, DFT's layers rebuild the face or react, so their saturation is unsure, and a real face may go on reacting.", "rev-vdW-DF2": 0.0, "r²SCAN+rVV10": 0.0, "optB88-vdW": 0.0, "RPBE": 0.0}]}]}